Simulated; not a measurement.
{"material": "P-3m1 BaMg₂Bi₂(10-11) on C2/m Sb₂AsS₂(20-1)", "family": "junctions of semiconductors and insulators", "design": {"substrate": "Sb2AsS2", "film": "BaMg2Bi2", "fit": 1}, "method": "One abrupt interface between two stoichiometric slabs in vacuum, at 0 K, with the film strained to the substrate. Indices are on the axes of each space group's standard setting. Each crystal was relaxed beforehand in r²SCAN+rVV10 in VASP. The learned potential PET-MAD ranked its faces and endings, and with D3 chose the arrangement, and but for magnetic metals and some other magnets set the film's thinning and inner displacements and each slab's far face, which DFT holds as they are. r²SCAN+rVV10 in our DFT code (PAW, 480 eV, dipole correction) relaxed up to 6 Å on each side of the interface, and the same atoms of each slab alone, for up to three pairs of endings. The values are those of the pair with the highest work of separation less the cost of its two cuts, which is the potential's less what the bare slabs gain in DFT. Band edges are those of the unstrained bulk crystals in HSE06, plus any spin–orbit shift, lined up by the atoms' potentials in each slab's middle, and followed to the interface along any field there. The spin–orbit shifts of BaMg₂Bi₂ are HSE06's own, on that build. They're how far the whole zone's edges move, against the mean potential, when the coupling is turned on. The spin–orbit shifts of Sb₂AsS₂ are from r²SCAN in VASP.", "check_against_measurements": {"summary": "The valence offsets were compared with published measurements on 103 pairs, whatever face was measured, and the conduction offsets on 40, many of them derived from measured gaps. They were 0.91 and 0.93 eV off (root mean square). Half of the valence offsets were within 0.38 eV, but 19 missed by over 1 eV, and the worst by 3.9 eV. Sorted afterwards, those with a face that is said to be made neutral by a partly filled plane, or with a warning of a field, did no better than predicting no change, and those with a gap of over 6 eV were about 1.2 eV off. The work and the dipole are unchecked. About a fifth of the library was added after this comparison: most of its magnets, ordered alloys and semimetals, every crystal of over 24 atoms, and those with Pr, Nd or a noble gas.", "properties": {"valence offset": {"bar": "missed, with a mean error in a change of 0.92 eV, against a bar of 0.35 and 1.76 for predicting no change", "least_change_taken_as_resolved": "0.95 eV"}, "conduction offset": {"bar": "missed, with a mean error in a change of 0.70 eV, against a bar of 0.35 and 1.42 for predicting no change", "least_change_taken_as_resolved": "0.95 eV"}}}, "known_limit": "Our DFT code often warns that a k-mesh, which is shifted off Γ, lacks the crystal's symmetry. For 107 bulk crystals with that warning, the HSE06 gaps were within 0.1 eV of VASP's. Its effect on the slabs is untested.", "warnings": ["Nothing tests how far the two crystals would react in time, or whether this interface could be grown. Other faces, endings or oxygen contents can give very different values."], "caution": "Some of these results are doubtful; see the notes after them.", "substrate": {"formula": "Sb2AsS2", "space_group": "C2/m", "lattice_lengths_A": [10.871, 3.943, 12.561], "face": "(20-1)", "cells_in_the_ending": 1, "outer_planes_before_relaxing": "Sb₂AsS, S at 0.5 Å, SbAsS₂ at 2.6 Å, Sb at 2.9 Å", "on_the_relaxed_bare_face": "each element's outermost atom lies at a depth of 0.0 Å for Sb, 0.2 Å for S and 0.2 Å for As", "hse06_gap_eV": 0.61, "r2scan_rvv10_gap_without_spin_orbit_coupling_eV": 0.35, "spin_orbit_coupling_included": true, "bare_ionisation_energy_eV": 4.53, "bare_electron_affinity_eV": 3.92}, "film": {"formula": "BaMg2Bi2", "space_group": "P-3m1", "lattice_lengths_A": [4.86, 4.86, 8.248], "face": "(10-11)", "cells_in_the_ending": 1, "outer_planes_before_relaxing": "Mg, BaBi at 1.0 Å, Bi at 1.3 Å, Mg at 2.2 Å", "on_the_relaxed_bare_face": "each element's outermost atom lies at a depth of 0.0 Å for Mg, 0.2 Å for Bi and 0.6 Å for Ba", "note": "The lattice lengths are the unstrained crystal's, and the bare levels the strained film's.", "hse06_gap_eV": 0.49, "r2scan_rvv10_gap_without_spin_orbit_coupling_eV": 1.05, "spin_orbit_coupling_included": true, "bare_ionisation_energy_eV": 3.27, "bare_electron_affinity_eV": 2.78}, "fit": "3 cells of BaMg₂Bi₂(10-11) on 3 of Sb₂AsS₂(20-1), with [01-1-1] along [112], in 135.3 Å² and 240 atoms; the film is strained by +3.7% and −3.4% in the plane and +0.2% along its normal", "values": {"valence_offset_eV": null, "conduction_offset_eV": null, "work_of_separation_J_per_m2": 0.54, "shortest_distance_across_A": 2.65, "interface_dipole_eV": null, "alignment": null}, "standard_errors": {}, "definitions": {"valence_offset_eV": "The film's valence edge less the substrate's.", "conduction_offset_eV": "The film's conduction edge less the substrate's.", "work_of_separation_J_per_m2": "The energy to part the interface into two relaxed slabs, with the film still strained.", "shortest_distance_across_A": "The shortest distance between an atom of the substrate and one of the film.", "interface_dipole_eV": "How far joining raises the film's levels against the substrate's, from where a common vacuum level puts them."}, "search": ["the learned potential PET-MAD, with D3's dispersion, relaxed 32 placings, and has a work of separation of 0.55 J/m² for this one", "Sb₂AsS₂ ends, before relaxing and in one cell of its face, in Sb₂AsS, S at 0.5 Å, SbAsS₂ at 2.6 Å, Sb at 2.9 Å", "BaMg₂Bi₂ ends, before relaxing and in one cell of its face, in Mg, BaBi at 1.0 Å, Bi at 1.3 Å, Mg at 2.2 Å"], "other_endings": [], "bonding": "shortest distance across 2.65 Å (Mg–S, the film's atom first); contacts within 1.17 times their covalent radii and 0.7 Å of both atoms' shortest: Mg–S 0.7 per nm² at 2.65 Å, Mg–As 0.7 per nm² at 2.76 Å, Mg–Sb 0.7 per nm² at 3.24 Å, Ba–S 3.0 per nm² at 3.31–3.54 Å, Ba–Sb 3.0 per nm² at 3.54–3.77 Å, Ba–As 1.5 per nm² at 3.67–3.70 Å", "structure": {"cell_A": [[1.972, 11.437, 0.0], [-11.83, 0.0, 0.0], [0.0, 0.0, 60.48]], "symbols": "Sb S As Sb S S Sb As S Sb Sb S As Sb S S Sb As S Sb Sb S As Sb S S Sb As S Sb Sb S As Sb S S Sb As S Sb Sb S As Sb S S Sb As S Sb Sb S As Sb S S Sb As S Sb Sb S As Sb S S Sb As S Sb Sb S As Sb S S Sb As S Sb Sb S As Sb S S Sb As S Sb Sb S As Sb S S Sb As S Sb Sb S As Sb S S Sb As S Sb Sb S As Sb S S Sb As S Sb Sb S As Sb S S Sb As S Sb Sb S As Sb S S Sb As S Sb Sb S As Sb S S Sb As S Sb Mg Bi Ba Bi Mg Mg Bi Ba Bi Mg Mg Bi Ba Bi Mg Mg Bi Ba Bi Mg Mg Bi Ba Bi Mg Mg Bi Ba Bi Mg Mg Bi Ba Bi Mg Mg Bi Ba Bi Mg Mg Bi Ba Bi Mg Mg Bi Ba Bi Mg Mg Bi Ba Bi Mg Mg Bi Ba Bi Mg Mg Bi Ba Bi Mg Mg Bi Ba Bi Mg Mg Bi Ba Bi Mg Mg Bi Ba Bi Mg Mg Bi Ba Bi Mg Mg Bi Ba Bi Mg", "substrate_atoms": 150, "positions_from_the_learned_potential_A": [[-5.92, 3.24, 6.68], [-7.89, 0.34, 6.86], [-7.89, 5.05, 6.88], [-7.89, 9.79, 6.88], [-5.92, 7.94, 7.12], [-5.91, 2.51, 9.04], [-7.89, 0.66, 9.27], [-7.89, 5.41, 9.28], [-7.88, 10.1, 9.3], [-5.92, 7.23, 9.5], [-7.89, 3.34, 12.06], [-5.92, 0.44, 12.3], [-5.92, 5.16, 12.31], [-5.92, 9.87, 12.31], [-7.89, 8.03, 12.57], [-7.89, 2.62, 14.46], [-5.92, 0.78, 14.72], [-5.92, 5.49, 14.72], [-5.92, 10.21, 14.73], [-7.89, 7.31, 14.97], [-5.92, 3.45, 17.49], [-7.89, 0.55, 17.73], [-7.89, 5.27, 17.74], [-7.89, 9.98, 17.75], [-5.92, 8.14, 18.01], [-5.92, 2.74, 19.89], [-7.89, 0.89, 20.15], [-7.89, 5.6, 20.16], [-7.89, 10.32, 20.17], [-5.92, 7.43, 20.41], [-7.89, 3.56, 22.92], [-5.92, 0.66, 23.16], [-5.92, 5.38, 23.18], [-5.92, 10.1, 23.18], [-7.89, 8.25, 23.44], [-7.89, 2.85, 25.32], [-5.92, 1.0, 25.58], [-5.92, 5.72, 25.59], [-5.92, 10.43, 25.6], [-7.89, 7.54, 25.84], [-5.91, 3.75, 28.32], [-7.88, 0.77, 28.55], [-7.9, 5.53, 28.65], [-7.85, 10.07, 28.53], [-5.9, 8.37, 28.83], [-5.91, 3.0, 30.79], [-7.83, 1.35, 30.96], [-7.87, 5.94, 31.06], [-7.97, 10.39, 31.01], [-5.87, 7.7, 31.38], [-1.98, 3.24, 6.68], [-3.94, 0.34, 6.86], [-3.95, 5.05, 6.88], [-3.94, 9.79, 6.88], [-1.97, 7.94, 7.12], [-1.97, 2.51, 9.04], [-3.94, 0.66, 9.27], [-3.95, 5.41, 9.28], [-3.94, 10.1, 9.3], [-1.98, 7.23, 9.5], [-3.94, 3.34, 12.06], [-1.97, 0.44, 12.3], [-1.97, 5.16, 12.31], [-1.97, 9.87, 12.31], [-3.94, 8.03, 12.57], [-3.94, 2.62, 14.46], [-1.97, 0.78, 14.72], [-1.97, 5.49, 14.72], [-1.97, 10.21, 14.73], [-3.94, 7.31, 14.97], [-1.97, 3.45, 17.49], [-3.94, 0.55, 17.73], [-3.94, 5.27, 17.74], [-3.94, 9.98, 17.75], [-1.97, 8.14, 18.01], [-1.97, 2.74, 19.89], [-3.94, 0.89, 20.15], [-3.94, 5.6, 20.16], [-3.94, 10.32, 20.17], [-1.97, 7.43, 20.41], [-3.94, 3.56, 22.92], [-1.97, 0.66, 23.16], [-1.97, 5.38, 23.18], [-1.97, 10.1, 23.18], [-3.94, 8.25, 23.44], [-3.94, 2.85, 25.32], [-1.97, 1.0, 25.58], [-1.97, 5.72, 25.59], [-1.97, 10.43, 25.6], [-3.94, 7.54, 25.84], [-2.0, 3.61, 28.42], [-3.93, 0.77, 28.6], [-3.92, 5.5, 28.69], [-4.04, 10.27, 28.59], [-1.95, 8.33, 28.79], [-1.98, 2.9, 30.82], [-3.9, 1.09, 31.01], [-3.92, 5.83, 31.13], [-3.88, 10.52, 31.02], [-1.88, 7.63, 31.1], [-9.86, 3.24, 6.68], [0.0, 0.34, 6.86], [-0.01, 5.05, 6.88], [0.0, 9.79, 6.88], [-9.86, 7.94, 7.12], [-9.86, 2.51, 9.04], [-0.0, 0.66, 9.27], [-0.01, 5.41, 9.28], [0.0, 10.1, 9.3], [-9.86, 7.23, 9.5], [0.0, 3.34, 12.06], [-9.86, 0.44, 12.3], [-9.86, 5.16, 12.31], [-9.86, 9.87, 12.31], [-0.0, 8.03, 12.57], [-0.0, 2.62, 14.46], [-9.86, 0.78, 14.72], [-9.86, 5.49, 14.72], [-9.86, 10.21, 14.73], [-0.0, 7.31, 14.97], [-9.86, 3.45, 17.49], [0.0, 0.55, 17.73], [-0.0, 5.27, 17.74], [-0.0, 9.98, 17.75], [-9.86, 8.14, 18.01], [-9.86, 2.74, 19.89], [-0.0, 0.89, 20.15], [-0.0, 5.6, 20.16], [-0.0, 10.32, 20.17], [-9.86, 7.43, 20.41], [0.0, 3.56, 22.92], [-9.86, 0.66, 23.16], [-9.86, 5.38, 23.18], [-9.86, 10.1, 23.18], [-0.0, 8.25, 23.44], [-0.0, 2.85, 25.32], [-9.86, 1.0, 25.58], [-9.86, 5.72, 25.59], [-9.86, 10.43, 25.6], [-0.0, 7.54, 25.84], [-9.84, 3.68, 28.31], [-0.02, 0.68, 28.58], [-0.02, 5.41, 28.54], [0.03, 10.14, 28.46], [-9.88, 8.34, 28.74], [-9.81, 2.95, 30.75], [0.04, 0.74, 31.02], [0.03, 5.76, 30.93], [-0.01, 10.52, 31.0], [-9.94, 7.68, 31.21], [-9.24, 8.09, 53.8], [-9.82, 10.89, 53.56], [-6.25, 10.58, 53.26], [0.54, 6.4, 52.96], [-0.04, 9.19, 52.1], [-9.5, 11.14, 50.6], [-6.76, 10.15, 49.76], [0.08, 6.04, 49.46], [0.35, 9.53, 49.19], [-8.75, 8.54, 48.37], [-6.42, 10.44, 46.79], [-0.4, 5.63, 45.98], [-0.14, 9.12, 45.7], [-8.41, 8.81, 45.43], [-10.94, 0.19, 44.62], [-0.06, 5.9, 43.04], [-0.62, 8.72, 42.22], [-8.9, 8.4, 41.95], [-10.6, 0.46, 41.68], [-2.62, 7.09, 40.86], [-0.28, 8.99, 39.28], [-9.38, 7.99, 38.46], [-11.09, 0.08, 38.07], [-2.29, 7.35, 37.94], [0.44, 6.33, 37.18], [-9.11, 8.35, 35.5], [-9.66, 11.12, 34.57], [-2.85, 6.89, 34.47], [0.71, 6.61, 34.24], [0.1, 9.48, 33.42], [-5.96, 4.27, 53.8], [-6.54, 7.08, 53.56], [-2.96, 6.77, 53.26], [-8.0, 2.59, 52.96], [-8.58, 5.38, 52.1], [-6.21, 7.33, 50.6], [-3.47, 6.34, 49.76], [-8.46, 2.22, 49.46], [-8.2, 5.72, 49.19], [-5.47, 4.73, 48.37], [-3.13, 6.63, 46.79], [-8.95, 1.82, 45.98], [-8.68, 5.31, 45.7], [-5.13, 5.0, 45.43], [-5.69, 7.82, 44.62], [-8.6, 2.09, 43.04], [-9.16, 4.91, 42.22], [-5.61, 4.59, 41.95], [-5.34, 8.08, 41.68], [-11.16, 3.28, 40.86], [-8.82, 5.18, 39.28], [-6.1, 4.18, 38.46], [-5.85, 7.69, 38.14], [-10.84, 3.55, 37.9], [-8.15, 2.51, 37.19], [-5.82, 4.37, 35.53], [-6.42, 7.16, 34.66], [0.2, 3.18, 33.54], [-7.93, 2.63, 34.3], [-8.44, 5.37, 33.69], [-2.67, 0.46, 53.8], [-3.25, 3.27, 53.56], [0.33, 2.96, 53.26], [-2.74, 10.22, 52.96], [-5.3, 1.57, 52.1], [-2.92, 3.52, 50.6], [-0.19, 2.53, 49.76], [-3.21, 9.85, 49.46], [-4.91, 1.91, 49.19], [-2.18, 0.92, 48.37], [0.16, 2.81, 46.79], [-3.69, 9.44, 45.98], [-5.39, 1.5, 45.7], [-1.84, 1.18, 45.43], [-2.4, 4.0, 44.62], [-3.35, 9.71, 43.04], [-5.88, 1.09, 42.22], [-2.33, 0.77, 41.95], [-2.06, 4.27, 41.68], [-5.9, 10.9, 40.86], [-5.54, 1.36, 39.28], [-2.81, 0.37, 38.46], [-2.53, 3.84, 38.15], [-5.59, 11.15, 37.9], [-2.87, 10.18, 37.18], [-2.46, 0.64, 35.54], [-3.12, 3.42, 34.72], [-6.14, 10.55, 33.76], [-2.58, 10.37, 34.32], [-5.18, 1.72, 33.91]], "relaxed_positions_A": [[-5.92, 3.24, 6.68], [-7.89, 0.34, 6.86], [-7.89, 5.05, 6.88], [-7.89, 9.79, 6.88], [-5.92, 7.94, 7.12], [-5.91, 2.51, 9.04], [-7.89, 0.66, 9.27], [-7.89, 5.41, 9.28], [-7.88, 10.1, 9.3], [-5.92, 7.23, 9.5], [-7.89, 3.34, 12.06], [-5.92, 0.44, 12.3], [-5.92, 5.16, 12.31], [-5.92, 9.87, 12.31], [-7.89, 8.03, 12.57], [-7.89, 2.62, 14.46], [-5.92, 0.78, 14.72], [-5.92, 5.49, 14.72], [-5.92, 10.21, 14.73], [-7.89, 7.31, 14.97], [-5.92, 3.45, 17.49], [-7.89, 0.55, 17.73], [-7.89, 5.27, 17.74], [-7.89, 9.98, 17.75], [-5.92, 8.14, 18.01], [-5.92, 2.74, 19.89], [-7.89, 0.89, 20.15], [-7.89, 5.6, 20.16], [-7.89, 10.32, 20.17], [-5.92, 7.43, 20.41], [-7.89, 3.56, 22.92], [-5.92, 0.66, 23.16], [-5.92, 5.38, 23.18], [-5.92, 10.1, 23.18], [-7.89, 8.25, 23.44], [-7.89, 2.85, 25.32], [-5.92, 1.0, 25.58], [-5.92, 5.72, 25.59], [-5.92, 10.43, 25.6], [-7.89, 7.54, 25.84], [-5.92, 3.75, 28.36], [-7.89, 0.79, 28.57], [-7.9, 5.54, 28.65], [-7.82, 10.13, 28.58], [-5.91, 8.37, 28.83], [-5.93, 3.04, 30.82], [-7.84, 1.38, 30.99], [-7.87, 5.92, 31.09], [-7.97, 10.39, 31.07], [-5.87, 7.71, 31.34], [-1.98, 3.24, 6.68], [-3.94, 0.34, 6.86], [-3.95, 5.05, 6.88], [-3.94, 9.79, 6.88], [-1.97, 7.94, 7.12], [-1.97, 2.51, 9.04], [-3.94, 0.66, 9.27], [-3.95, 5.41, 9.28], [-3.94, 10.1, 9.3], [-1.98, 7.23, 9.5], [-3.94, 3.34, 12.06], [-1.97, 0.44, 12.3], [-1.97, 5.16, 12.31], [-1.97, 9.87, 12.31], [-3.94, 8.03, 12.57], [-3.94, 2.62, 14.46], [-1.97, 0.78, 14.72], [-1.97, 5.49, 14.72], [-1.97, 10.21, 14.73], [-3.94, 7.31, 14.97], [-1.97, 3.45, 17.49], [-3.94, 0.55, 17.73], [-3.94, 5.27, 17.74], [-3.94, 9.98, 17.75], [-1.97, 8.14, 18.01], [-1.97, 2.74, 19.89], [-3.94, 0.89, 20.15], [-3.94, 5.6, 20.16], [-3.94, 10.32, 20.17], [-1.97, 7.43, 20.41], [-3.94, 3.56, 22.92], [-1.97, 0.66, 23.16], [-1.97, 5.38, 23.18], [-1.97, 10.1, 23.18], [-3.94, 8.25, 23.44], [-3.94, 2.85, 25.32], [-1.97, 1.0, 25.58], [-1.97, 5.72, 25.59], [-1.97, 10.43, 25.6], [-3.94, 7.54, 25.84], [-2.0, 3.6, 28.48], [-3.94, 0.79, 28.64], [-3.92, 5.5, 28.71], [-3.97, 10.3, 28.64], [-1.96, 8.34, 28.8], [-2.01, 2.95, 30.89], [-3.92, 1.11, 31.07], [-3.95, 5.8, 31.15], [-3.86, 10.5, 31.07], [-1.92, 7.62, 31.12], [-9.86, 3.24, 6.68], [0.0, 0.34, 6.86], [-0.01, 5.05, 6.88], [0.0, 9.79, 6.88], [-9.86, 7.94, 7.12], [-9.86, 2.51, 9.04], [-0.0, 0.66, 9.27], [-0.01, 5.41, 9.28], [0.0, 10.1, 9.3], [-9.86, 7.23, 9.5], [0.0, 3.34, 12.06], [-9.86, 0.44, 12.3], [-9.86, 5.16, 12.31], [-9.86, 9.87, 12.31], [0.0, 8.03, 12.57], [0.0, 2.62, 14.46], [-9.86, 0.78, 14.72], [-9.86, 5.49, 14.72], [-9.86, 10.21, 14.73], [0.0, 7.31, 14.97], [-9.86, 3.45, 17.49], [0.0, 0.55, 17.73], [0.0, 5.27, 17.74], [0.0, 9.98, 17.75], [-9.86, 8.14, 18.01], [-9.86, 2.74, 19.89], [0.0, 0.89, 20.15], [0.0, 5.6, 20.16], [0.0, 10.32, 20.17], [-9.86, 7.43, 20.41], [0.0, 3.56, 22.92], [-9.86, 0.66, 23.16], [-9.86, 5.38, 23.18], [-9.86, 10.1, 23.18], [0.0, 8.25, 23.44], [0.0, 2.85, 25.32], [-9.86, 1.0, 25.58], [-9.86, 5.72, 25.59], [-9.86, 10.43, 25.6], [0.0, 7.54, 25.84], [-9.85, 3.69, 28.36], [-0.02, 0.68, 28.64], [-0.03, 5.43, 28.56], [0.08, 10.18, 28.5], [-9.87, 8.35, 28.77], [-9.78, 3.01, 30.81], [0.03, 0.68, 31.13], [0.01, 5.76, 30.97], [-0.01, 10.5, 31.07], [-9.93, 7.66, 31.24], [-9.25, 8.08, 53.78], [-9.83, 10.88, 53.54], [-6.26, 10.57, 53.24], [0.53, 6.4, 52.95], [-0.05, 9.19, 52.08], [-9.5, 11.14, 50.59], [-6.77, 10.14, 49.75], [0.07, 6.03, 49.44], [0.34, 9.53, 49.17], [-8.76, 8.53, 48.36], [-6.42, 10.43, 46.78], [-0.41, 5.62, 45.96], [-0.14, 9.12, 45.69], [-8.42, 8.8, 45.42], [-10.95, 0.19, 44.6], [-0.07, 5.89, 43.02], [-0.63, 8.71, 42.21], [-8.91, 8.39, 41.93], [-10.61, 0.45, 41.66], [-2.62, 7.09, 40.85], [-0.29, 8.98, 39.27], [-9.39, 7.99, 38.45], [-11.09, 0.07, 38.12], [-2.3, 7.34, 37.92], [0.43, 6.32, 37.2], [-9.08, 8.35, 35.53], [-9.63, 11.15, 34.55], [-2.85, 6.9, 34.5], [0.72, 6.63, 34.26], [0.12, 9.47, 33.51], [-5.97, 4.27, 53.78], [-6.54, 7.07, 53.54], [-2.97, 6.76, 53.24], [-8.01, 2.59, 52.95], [-8.59, 5.37, 52.08], [-6.22, 7.32, 50.59], [-3.48, 6.33, 49.75], [-8.47, 2.22, 49.44], [-8.21, 5.71, 49.17], [-5.48, 4.72, 48.36], [-3.14, 6.62, 46.78], [-8.96, 1.81, 45.96], [-8.69, 5.31, 45.69], [-5.14, 4.99, 45.42], [-5.69, 7.81, 44.6], [-8.61, 2.08, 43.02], [-9.17, 4.9, 42.21], [-5.62, 4.58, 41.93], [-5.35, 8.08, 41.66], [-11.17, 3.27, 40.85], [-8.83, 5.17, 39.27], [-6.1, 4.18, 38.45], [-5.85, 7.68, 38.19], [-10.85, 3.53, 37.85], [-8.15, 2.5, 37.2], [-5.8, 4.39, 35.56], [-6.4, 7.17, 34.69], [0.22, 3.21, 33.6], [-7.94, 2.64, 34.28], [-8.41, 5.41, 33.74], [-2.68, 0.45, 53.78], [-3.26, 3.26, 53.54], [0.32, 2.95, 53.24], [-2.75, 10.21, 52.95], [-5.31, 1.56, 52.08], [-2.93, 3.51, 50.59], [-0.2, 2.52, 49.75], [-3.21, 9.84, 49.44], [-4.92, 1.9, 49.17], [-2.19, 0.91, 48.36], [0.15, 2.81, 46.78], [-3.7, 9.44, 45.96], [-5.4, 1.49, 45.69], [-1.85, 1.18, 45.42], [-2.41, 4.0, 44.6], [-3.36, 9.71, 43.02], [-5.89, 1.09, 42.21], [-2.33, 0.77, 41.93], [-2.07, 4.26, 41.66], [-5.91, 10.9, 40.85], [-5.54, 1.36, 39.27], [-2.82, 0.36, 38.45], [-2.54, 3.83, 38.17], [-5.6, 11.14, 37.86], [-2.89, 10.17, 37.18], [-2.46, 0.67, 35.55], [-3.11, 3.44, 34.66], [-6.11, 10.55, 33.8], [-2.56, 10.37, 34.29], [-5.19, 1.71, 33.99]], "largest_force_eV_per_A": 0.025}, "notes_on_the_results": {"warnings": ["The comparison with measurements had no search of the whole zone, and took every spin–orbit shift from r²SCAN, so it doesn't test how the edges of BaMg₂Bi₂ are found here."], "why_null": "Values of valence_offset_eV, conduction_offset_eV, interface_dipole_eV and alignment that aren't known to be sound are left out."}, "run_times": ["structure search with the learned potential PET-MAD and D3 (240 atoms): 612 s on 16 vCPUs (AMD EPYC).", "r²SCAN+rVV10 potentials and edges of a bulk crystal in our DFT code, 2 runs (5 to 10 atoms): 4 to 7 s each on 16 vCPUs (AMD EPYC).", "HSE06 band edges of a bulk crystal in our DFT code, 2 runs (5 to 10 atoms): 9 to 13 s each on 16 vCPUs (AMD EPYC).", "r²SCAN+rVV10 relaxation of a slab in our DFT code, 3 runs (90 to 240 atoms): 165 to 3,617 s each on 16 vCPUs (AMD EPYC, Intel Xeon).", "r²SCAN+rVV10 single point of a slab in our DFT code, 3 runs (90 to 240 atoms): 98 to 634 s each on 16 vCPUs (AMD EPYC, Intel Xeon).", "HSE06 band edges of Sb₂AsS₂, at listed points and over the zone, in our DFT code (10 atoms): 22 s on 16 vCPUs (AMD EPYC).", "HSE06 band edges of BaMg₂Bi₂, at listed points and over the zone, in our DFT code (5 atoms): 14 s on 16 vCPUs (Intel Xeon).", "HSE06 band edges of BaMg₂Bi₂ over the zone, without and with spin–orbit coupling, each started from r²SCAN, in our DFT code (5 atoms): 392 s on 16 vCPUs (Intel Xeon)."]}